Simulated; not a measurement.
{"series": "Ordered monolayers: R–PO(OH)₂ → RPO₃H* + ½ H₂; bare RuAl(110); 2.28 molecules per nm²", "what_changes": "the tail", "about": "These values are gathered from the members' own records, and the series may have further members that aren't given here. A pair of members is compared in the methods that have both. The methods disagree on it if two put it in opposite orders, each by more than any stated margin, and it's otherwise too close to tell if one is within that margin. Signs are counted likewise. A percentage is null where the mean size is within the margin. Agreement between methods doesn't show that they're right.", "quantities": [{"quantity": "the energy of the equation, per molecule, in eV", "methods_and_checks": ["Plane-wave PAW DFT in VASP 6.6.1, at 0 K with no vibrations. rev-vdW-DF2 relaxed the structures, and r²SCAN+rVV10, optB88-vdW and BEEF-vdW are single points on those. These calculations missed our marks against measured monolayers, as their changes of work function are off by 69 to 87%, mostly too negative, and their energies are unchecked. A second, harder search of 55 random layers found a packing over 0.1 eV lower for 3 of them, by up to 0.3 eV (16%). It moved their changes of work function, which depend strongly on the packing, by about 0.14 eV (12%) on average, and by up to 1.6 eV."], "members": [{"member": "R = 1H,1H,2H,2H-perfluorohexyl", "rev-vdW-DF2": -2.32, "r²SCAN+rVV10": -2.54, "optB88-vdW": -2.65, "BEEF-vdW": -1.92}, {"member": "R = 1H,1H,2H,2H-perfluorodecyl", "rev-vdW-DF2": -2.37, "r²SCAN+rVV10": -2.59, "optB88-vdW": -2.93, "BEEF-vdW": -2.16}], "agreement": {"margin": 0.1, "all methods": {"on_each_member's_sign": {"agree": 2, "disagree": 0}, "on_each_pair's_order": {"agree": 0, "disagree": 0, "too_close_to_tell": 1}}, "r²SCAN+rVV10 against rev-vdW-DF2": {"on_each_member's_sign": {"agree": 2, "disagree": 0}, "on_each_pair's_order": {"agree": 0, "disagree": 0, "too_close_to_tell": 1}, "mean_difference": -0.22, "mean_absolute_difference_as_percent_of_the_mean_size": 9.4, "mean_absolute_difference_in_changes_between_members_as_percent_of_their_mean_size": null}, "optB88-vdW against rev-vdW-DF2": {"on_each_member's_sign": {"agree": 2, "disagree": 0}, "on_each_pair's_order": {"agree": 0, "disagree": 0, "too_close_to_tell": 1}, "mean_difference": -0.445, "mean_absolute_difference_as_percent_of_the_mean_size": 19.0, "mean_absolute_difference_in_changes_between_members_as_percent_of_their_mean_size": null}, "BEEF-vdW against rev-vdW-DF2": {"on_each_member's_sign": {"agree": 2, "disagree": 0}, "on_each_pair's_order": {"agree": 0, "disagree": 0, "too_close_to_tell": 1}, "mean_difference": 0.305, "mean_absolute_difference_as_percent_of_the_mean_size": 13.0, "mean_absolute_difference_in_changes_between_members_as_percent_of_their_mean_size": null}}}, {"quantity": "the change of work function, in eV", "methods_and_checks": ["Plane-wave PAW DFT in VASP 6.6.1, at 0 K with no vibrations. rev-vdW-DF2 relaxed the structures, and r²SCAN+rVV10, optB88-vdW and BEEF-vdW are single points on those. These calculations missed our marks against measured monolayers, as their changes of work function are off by 69 to 87%, mostly too negative, and their energies are unchecked. A second, harder search of 55 random layers found a packing over 0.1 eV lower for 3 of them, by up to 0.3 eV (16%). It moved their changes of work function, which depend strongly on the packing, by about 0.14 eV (12%) on average, and by up to 1.6 eV."], "members": [{"member": "R = 1H,1H,2H,2H-perfluorohexyl", "rev-vdW-DF2": -0.18, "r²SCAN+rVV10": -0.21, "optB88-vdW": -0.16, "BEEF-vdW": -0.09}, {"member": "R = 1H,1H,2H,2H-perfluorodecyl", "rev-vdW-DF2": -1.36, "r²SCAN+rVV10": -1.42, "optB88-vdW": -1.35, "BEEF-vdW": -1.28}], "agreement": {"margin": 0.3, "all methods": {"on_each_member's_sign": {"agree": 1, "disagree": 0, "too_close_to_tell": 1}, "on_each_pair's_order": {"agree": 1, "disagree": 0}}, "r²SCAN+rVV10 against rev-vdW-DF2": {"on_each_member's_sign": {"agree": 1, "disagree": 0, "too_close_to_tell": 1}, "on_each_pair's_order": {"agree": 1, "disagree": 0}, "mean_difference": -0.045, "mean_absolute_difference_as_percent_of_the_mean_size": 5.8, "mean_absolute_difference_in_changes_between_members_as_percent_of_their_mean_size": 2.5}, "optB88-vdW against rev-vdW-DF2": {"on_each_member's_sign": {"agree": 1, "disagree": 0, "too_close_to_tell": 1}, "on_each_pair's_order": {"agree": 1, "disagree": 0}, "mean_difference": 0.015, "mean_absolute_difference_as_percent_of_the_mean_size": 1.9, "mean_absolute_difference_in_changes_between_members_as_percent_of_their_mean_size": 0.8}, "BEEF-vdW against rev-vdW-DF2": {"on_each_member's_sign": {"agree": 1, "disagree": 0, "too_close_to_tell": 1}, "on_each_pair's_order": {"agree": 1, "disagree": 0}, "mean_difference": 0.085, "mean_absolute_difference_as_percent_of_the_mean_size": 11.0, "mean_absolute_difference_in_changes_between_members_as_percent_of_their_mean_size": 0.8}}}]}